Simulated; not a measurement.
{"formula": "FrGdCdSe3", "space_group": "Cmcm", "property": "relaxed structure and formation energy", "method": {"name": "r²SCAN+rVV10", "program": "dft", "known_error": "On compounds with a large volume per atom in our tests, it missed measured formation enthalpies by 0.06 eV per atom and volumes by 1.7% on average."}, "notes": ["DFT took every step of the relaxation. No distortion of lower symmetry was looked for, except any that an order of spins or orbitals brings, so the crystal may be unstable against one.", "The values with spin–orbit coupling rest on a further run, with no atom moved and the spins started along c. All the others leave it out.", "The hull is built from a list of measured and predicted phases of these elements, in the same method. Most of those were relaxed by a learned potential and then loosely by DFT, which in a few left the potential's cell as it was.", "A label such as Se1 counts that element's sites, in the structure's order.", "Our list of phases has no other structure of this formula, so none was compared.", "Nearly all the compounds of Fr from which the hull is built are copies of like elements' compounds, so a missing competing phase is likelier than usual.", "Francium has no stable isotope, so this crystal is radioactive.", "Its gap is called direct or indirect in the zone of the magnetic cell, which is twice as large as the crystal's primitive cell and folds its bands.", "The gap in r²SCAN+rVV10 is typically 20 to 30% too narrow, by our tests.", "With spin–orbit coupling a gap in r²SCAN+rVV10 is usually too narrow, so it needn't be nearer the real one than the gap without.", "r²SCAN+rVV10 can choose the wrong magnetic order, or give one to a crystal that really has none."], "caution": "Some of these results are doubtful; see the notes after them.", "structure": {"cell": {"a": 4.287, "b": 16.117, "c": 11.174}, "sites": [["Fr", "4c", 0, 0.2577, 0.25], ["Gd", "4a", 0, 0, 0], ["Cd", "4c", 0, 0.5425, 0.25], ["Se", "4c", 0, 0.9426, 0.25], ["Se", "8f", 0, 0.3807, 0.5456]], "relaxed_in": "r²SCAN+rVV10", "before_relaxation": {"source": "a guess, made by putting other elements into another crystal's structure, with its cell estimated from like compounds, by learned potentials and a fit to DFT's volumes", "space_group": "Cmcm", "cell": {"a": 4.359, "b": 16.206, "c": 11.305}, "sites": [["Fr", "4c", 0, 0.2558, 0.25], ["Gd", "4a", 0, 0, 0], ["Cd", "4c", 0, 0.5394, 0.25], ["Se", "4c", 0, 0.9396, 0.25], ["Se", "8f", 0, 0.3812, 0.5476]]}}, "values": {"formation_energy_eV_per_atom": -1.574, "energy_above_hull_meV_per_atom": 0, "band_gap_eV": 2.54, "gap_is_direct": true, "least_direct_gap_eV": 2.54, "density_g_per_cm3": 6.28, "volume_Å3_per_atom": 32.17, "magnetic_order": "antiferromagnetic", "kind_of_order_is_decided_in_this_method": true, "net_moment_μB_per_formula_unit": 0.0, "formation_energy_with_spin_orbit_eV_per_atom": -1.575, "band_gap_with_spin_orbit_eV": 2.31, "dimensions_of_bonding": 3, "is_polar": false, "nearest_neighbours_Å": {"Cd–Se": 2.6, "Gd–Se": 2.92, "Fr–Se": 3.67}, "neighbours": {"Fr": "8 Se (2 at 3.67 and 6 at 3.85 Å)", "Gd": "6 Se (4 at 2.92 and 2 at 2.94 Å) [GdSe₆ octahedron, angles 86 to 94°]", "Cd": "4 Se (2 at 2.60 and 2 at 2.68 Å) [CdSe₄ tetrahedron, angles 106 to 123°]", "Se1": "2 Cd at 2.68 Å, 2 Gd at 2.94 Å and 2 Fr at 3.67 Å", "Se2": "1 Cd at 2.60 Å, 2 Gd at 2.92 Å and 3 Fr at 3.85 Å"}, "shortest_distances_of_other_pairs_Å": {"Gd–Cd": 3.59}, "lowest_mixture_of_other_formulas": [{"formula": "Fr2Cd3Se4", "space_group": "Ibam", "share_of_atoms": 0.5, "formation_energy_eV_per_atom": -1.028, "structure_is_by_analogy": true}, {"formula": "FrGd3Se5", "space_group": "Pnma", "share_of_atoms": 0.5, "formation_energy_eV_per_atom": -2.087, "structure_is_by_analogy": true}], "energy_above_that_mixture_meV_per_atom": -17}, "notes_on_the_results": {"notes": ["Through its 6 Se, Gd shares edges with 2 Gd and 4 Cd, and corners with 2 Gd (Gd–Se–Gd 143°). Through its 4 Se, Cd shares edges with 4 Gd, and corners with 2 Cd (Cd–Se–Cd 106°). That count leaves out Fr.", "The formation energy is relative to bcc Fr (a calculated form, as the solid has never been made), ferromagnetic hcp Gd, hcp Cd and trigonal Se.", "The relaxed crystal is itself among the listed phases, one built by analogy with a form of CsGdCdSe₃.", "Its band edges weren't searched for again with spin–orbit coupling, so its gap with that may be too wide."]}, "run_times": {"relaxation_and_ground_state": ["r²SCAN+rVV10 single point, 10 runs (spin-polarised): from 36 s (12 atoms, 20 k-points, light settings) to 3.9 min (24 atoms, 12 k-points, light settings) on 4 vCPUs, summing to 20 min.", "r²SCAN+rVV10 single point, 6 runs (spin-polarised): from 31 s (24 atoms, 12 k-points, light settings) to 5.9 min (24 atoms, 72 k-points) on 16 vCPUs (Intel Xeon), summing to 12 min.", "r²SCAN+rVV10 relaxation (12 atoms, 24 k-points, spin-polarised, 8 steps): 4.8 min on 16 vCPUs (Intel Xeon).", "r²SCAN+rVV10 single point with band energies, 3 runs (24 atoms, spin-polarised): from 1.8 min (8 k-points, bands at 9 k-points) to 6.1 min (72 k-points, bands at 62 k-points) on 16 vCPUs (Intel Xeon), summing to 12 min.", "r²SCAN+rVV10+SOC single point with band energies, with its SCF unconverged (24 atoms, 8 k-points, bands at 9 k-points): 51 min on 16 vCPUs (Intel Xeon).", "r²SCAN+rVV10+SOC single point with band energies (24 atoms, 8 k-points, bands at 9 k-points): 20 min on 16 vCPUs (Intel Xeon).", "Together these used 28 vCPU-hours."]}}